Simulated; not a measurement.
{"formula": "FrMgAlF6", "space_group": "Imma", "property": "orbital make-up of the electronic states", "method": {"name": "r²SCAN, with Löwdin's projections of the states", "program": "our DFT code", "known_error": "In our tests on 61 crystals, our DFT code and VASP agreed within 0.05 eV on a centre and 1 point on a share nine times in ten, but another choice of orbitals often changes a share by 10 to 60% of itself, and typically moves a centre by 0.1 eV, or by 0.3 for an early metal's d and 0.7 for a metal's p."}, "notes": ["Our DFT code projects the states on free atoms' orbitals, made orthogonal by Löwdin's method, and our own script averages over energy, so counts and shares are approximate.", "A shell's centre is the mean energy of the middle 80% of its filled states, over all its element's atoms, and its marks are the means around their 10% and 90% points. Its count includes its share of the bonds, so a formally empty shell has one too.", "What a shell has below the lowest energy that is counted, as in the 2s bands of N, O and F, is left out, so its count can be short.", "Energies are from the valence-band top, and states are counted down to −12 eV. A shell may have gaps between its marks, so its centre is a mean and needn't be a level. Weight in a distant band can pull a mark far out, and the centre too.", "The shares of the highest filled and the lowest empty state are means over any states that are degenerate with them. Those within 0.3 eV can differ, since a flatter band nearby can outweigh that state.", "The values leave out spin–orbit coupling.", "The remaining notes are on the crystal's structure and ground state.", "Nearly all the compounds of Fr from which the hull is built are copies of like elements' compounds, so a missing competing phase is likelier than usual.", "The gap of a halide in r²SCAN is typically 25 to 35% too narrow, by our tests."], "caution": "Some of these results are doubtful; see the notes after them.", "structure": {"cell": {"a": 7.052, "b": 7.234, "c": 10.103}, "sites": [["Fr", "4e", 0, 0.25, 0.6246], ["Mg", "4a", 0, 0, 0], ["Al", "4c", 0.25, 0.25, 0.25], ["F", "4e", 0, 0.25, 0.3028], ["F", "4e", 0, 0.25, 0.9267], ["F", "16j", 0.201, 0.0742, 0.1296]], "relaxed_in": "r²SCAN", "starting_structure": "a guess, made by putting other elements into another crystal's structure, with its cell estimated from like compounds, by learned potentials and a fit to DFT's volumes"}, "values": {"filled_shells": {"Al 3p": {"electrons_per_atom": 0.5, "centre_eV": -3.46, "lower_mark_eV": -4.7, "upper_mark_eV": -2.0}, "F 2p": {"electrons_per_atom": 5.8, "centre_eV": -1.7, "lower_mark_eV": -3.8, "upper_mark_eV": -0.3}}, "shares_within_0.3_eV_of_the_valence_band_top_percent": {"F 2p": 96, "the rest": 4}, "shares_within_0.3_eV_of_the_conduction_band_bottom_percent": {"F 2p": 1, "Al 3p": 1, "the rest": 98}, "shares_of_the_highest_filled_state_percent": {"F 2p": 99, "the rest": 1}, "shares_of_the_lowest_empty_state_percent": {"the rest": 100}}, "ground_state": {"method": "r²SCAN", "program": "our DFT code", "energy_above_hull_meV_per_atom": 0, "magnetic_order": "none"}, "notes_on_the_results": {"notes": ["The rest of the states lies in shells that aren't named, such as most elements' outer s, or in no orbital, as between the atoms. At the conduction-band bottom it is so large that the named shells are a poor description. Most metals' empty p shells aren't projected on, so their neighbours' counts and shares take in part of that weight."]}, "run_times": {"this_property": ["Our DFT code, r²SCAN single point with density of states (18 atoms, 5×5×5 k-mesh, 10×10×10 k-mesh for the density of states): 39 s on 16 vCPUs (Intel Xeon)."]}}